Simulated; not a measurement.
{"reaction": "TaF5 + (CH3)3CNH2 → Ta((CH3)3CNH)F4 + HF", "what": "Protolysis in the gas: the (CH3)3CNH of (CH3)3CNH2 takes the place of F on Ta, and that leaves with its H.", "about": "One reaction of two uncharged molecules in the gas. The first is a precursor for atomic layer or chemical vapour deposition, a fragment of one or the product of its earlier exchanges, and the other a co-reactant, etchant, by-product or radical that it may meet. Such reactions run where doses overlap, and are only analogues of those on a surface. The reaction was listed by rule, so the same pair may react faster in another way, and its molecules may never have been made. Each is taken as a monomer, though some, such as BH3 and many of Al's, dimerise. Formulas show which atoms are joined, and no multiple bonds.", "method": {"program": "PySCF 2.15.1, in Gaussian basis sets with density fitting. Elements beyond Kr have scalar-relativistic core potentials, and lighter ones no relativity.", "search": "The learned potential OrbMol-v2 searched each molecule's shapes, conformers and spins. It sought the path from random guesses with the bonds half made, and by drawing the free molecules together, and followed each saddle down on both sides. Isomers of one complex are taken to interconvert freely.", "structures": "The lowest few forms of each molecule and the lowest path's saddles were relaxed in ωB97X-D3(BJ), in def2-TZVP with def2-SVP on C and H. So were that path's intermediates, and the reactants' complex and the deepest one where the potential binds them by over 34 kJ/mol, in one whole spin. That functional also gave the harmonic vibrations (by finite differences), the dipoles, the Mayer bond orders and the Hirshfeld charges, whose free atoms are spherical, spin-restricted Hartree–Fock ones.", "energies": "Single points on those structures in def2-TZVPD, with no counterpoise correction. ωB97M-V is the main method, and each molecule has the spin that is lowest in it. Open shells are unrestricted, and so is a singlet saddle, pair's complex or molecule with a partly filled d shell, where ωB97X-D3(BJ) finds that lower. Those states were tested for stability only in that functional, from which the others start. The d⁰ molecules of Cr, Ru and Os were tested too, unless a doubt says otherwise, but are taken as open shells only where all four functionals prefer that by 8 kJ/mol or more, since exact exchange favours it. Other singlet molecules are restricted and untested. r²SCAN has no exact exchange, and usually puts barriers too low. Spin–orbit coupling is left out, but for the levels of free O, OH and halogen atoms, which are from separate first-order PBE0 runs in our DFT code.", "thermal_terms": "Ideal gases at 1 bar, of rigid rotors with unscaled harmonic vibrations, each in one conformer. The entropy of modes under about 100 cm⁻¹ is damped by Grimme's formula. All the methods share these terms.", "rates": "Transition-state theory from the free reactants over each saddle, with Eckart's tunnelling. That is in series with their meeting, as hard spheres 5 Å across, and with the products' parting, by detailed balance with such a meeting (or for a single product, with its falling apart at kT/h). They're forward rates, in the limit of high pressure, with any complex in a steady state. An error of 10 kJ/mol changes one eightfold at 300 °C. The shared entropies' error can be tenfold too, and isn't in the spread."}, "known_errors": ["Against measurements on small molecules, ωB97M-V missed three of our five marks. Its reaction enthalpies are off by 7 kJ/mol on average (8%) in 27 cases with no transition metal, which passed, and by 20 (24%) in 14 with one, which missed. Its 16 rates of abstraction are off threefold on average, which passed. Its 12 other rates are off twentyfold, and their changes between like cases by 106%, which missed. The worst are its only two of transition metals: Ti(NMe2)4 with NH3 is ten million times too slow, for no known reason, and Fe(CO)4 with H2, which changes spin, 20,000 times too fast. Its 20 activation energies are off by 7 kJ/mol (42%), which missed. In that order CCSD(T), which lacks that Ti case, is off by 6%, 16%, elevenfold, eightfold and 21%. Four more cases have no calculated rate. Nearly all the rates are of silanes and germanes, and none is of Mo, W, Ru, Rh or Ir, nor of an exchange between centres, a silylation, an addition to an oxo or a transfer of O.", "In 47 random cases with a rate, most of them small, a separate search from other random starts gave one over ten times higher in 1 (2%), by 300,000 times, and over ten times lower in 2.", "DFT refines only the potential's lowest saddle for a stage, unless that fails. "], "molecules": {"TaF5": {"spin": "singlet", "reacting_bonds": ["Ta–F 1.85 Å, order 1.07"], "charges_e": ["Ta +1.04"], "dipole_D": 0.01, "symmetry_number": 6}, "(CH3)3CNH2": {"spin": "singlet", "reacting_bonds": ["H–N 1.02 Å, order 0.99"], "dipole_D": 1.29, "symmetry_number": 1}, "Ta((CH3)3CNH)F4": {"spin": "singlet", "reacting_bonds": ["Ta–N 1.94 Å, order 1.27"], "charges_e": ["Ta +0.92"], "dipole_D": 3.71, "symmetry_number": 1}, "HF": {"spin": "singlet", "reacting_bonds": ["H–F 0.93 Å, order 0.97"], "dipole_D": 1.9, "symmetry_number": 1}}, "reaction_enthalpy_at_298_K_kJ_mol": {"ωB97M-V": 50.0, "PW6B95-D3(BJ)": 47.3, "PBE0-D3(BJ)": 47.1, "r²SCAN-D4": 59.5, "range": "12.4 kJ/mol, 24% of their mean size", "signs": "agree"}, "of_which_zero_point_kJ_mol": -8.4, "reaction_entropy_at_298_K_J_mol_K": -23.2, "ωB97M-V_reaction_free_energy_at_1_bar_kJ_mol": {"100 °C": 59.3, "200 °C": 62.2, "300 °C": 64.9, "400 °C": 67.7}, "paths": [{"whole_spin": "singlet", "tries": 160, "path": "The lowest found. A lower one may exist.", "stages": [{"saddle_between": "the reactants' complex and the products' complex, by descents on the potential, whose saddle is like this one", "imaginary_mode_cm-1": "164i", "enthalpy_over_the_free_reactants_at_298_K_kJ_mol": {"ωB97M-V": 36.8, "PW6B95-D3(BJ)": 35.9, "PBE0-D3(BJ)": 39.9, "r²SCAN-D4": 42.1, "range": "6.2 kJ/mol, 16% of their mean size", "signs": "agree"}, "of_which_zero_point_kJ_mol": -2.6, "entropy_at_298_K_J_mol_K": -160.0, "parting": ["Ta–F 2.45 Å, order 0.19", "H–N 3.01 Å, order 0.00"], "forming": ["Ta–N 1.98 Å, order 1.24", "H–F 0.94 Å, order 0.92"], "charge_on_the_first_reactants_atoms_e": -0.16, "structure_Å": "Ta 0.00 0.00 0.00; F 1.33 1.32 0.35; F -0.66 -0.25 1.72; F -1.15 1.39 -0.60; F 1.38 -1.27 -0.16; F 0.81 0.63 -2.22; C -2.75 -2.75 -2.03; H -2.72 -3.40 -1.14; H -2.03 -3.14 -2.77; H -3.76 -2.82 -2.47; C -2.42 -1.30 -1.66; C -3.44 -0.79 -0.64; H -3.24 0.25 -0.36; H -4.46 -0.84 -1.05; H -3.41 -1.41 0.27; C -2.44 -0.43 -2.92; H -2.26 0.63 -2.67; H -3.42 -0.48 -3.42; H -1.68 -0.77 -3.64; N -1.07 -1.29 -1.06; H 0.05 1.04 -2.60; H -0.53 -2.08 -1.38"}], "lowest_complexes_found": [{"what": "the reactants' complex", "enthalpy_over_the_free_reactants_at_298_K_kJ_mol": {"ωB97M-V": -146.9, "PW6B95-D3(BJ)": -142.4, "PBE0-D3(BJ)": -139.9, "r²SCAN-D4": -140.6, "range": "7.0 kJ/mol, 5% of their mean size", "signs": "agree"}, "entropy_at_298_K_J_mol_K": -173.4, "parting": ["Ta–F 1.89 Å, order 0.99", "H–N 1.02 Å, order 0.95"], "forming": ["Ta–N 2.31 Å, order 0.46", "H–F 2.55 Å, order 0.00"], "charge_on_the_first_reactants_atoms_e": -0.3}]}], "rates": {"°C": [100, 200, 300, 400], "log10_rate_constant_cm3_per_molecule_and_s": {"ωB97M-V": [-20.0, -18.8, -17.9, -17.3], "PW6B95-D3(BJ)": [-19.9, -18.7, -17.8, -17.2], "PBE0-D3(BJ)": [-20.4, -19.1, -18.2, -17.5], "r²SCAN-D4": [-20.7, -19.4, -18.4, -17.7], "range": [0.8, 0.7, 0.6, 0.5]}, "ωB97M-V_log10_chance_per_collision": [-10.5, -9.3, -8.5, -7.9], "ωB97M-V_limited_at_300_°C_by": "a saddle", "ωB97M-V_tunnelling_factor_at_the_highest_saddle": [1.0, 1.0, 1.0, 1.0]}, "doubts": ["Some of these results are doubtful; see the notes after them."], "notes_on_the_results": {"doubts": ["At 100 °C and 1 bar a complex's free energy in ωB97M-V is 82 kJ/mol under both the free reactants' and the products'. So once collisions have cooled it the pair can be held there, and the products may come far more slowly than this rate, which counts only free reactants."]}, "run_times": ["search over shapes, conformers and spins, with the learned potential OrbMol-v2, 4 runs (2 to 20 atoms): 12 to 125 s each on 4 vCPUs (AMD EPYC).", "ωB97X-D3(BJ) relaxations and vibrations, and single points in four functionals, in PySCF (6 atoms): 149 s on 8 vCPUs (AMD EPYC).", "ωB97X-D3(BJ) relaxations and vibrations, and single points in four functionals, in PySCF, 2 runs (2 to 16 atoms): 10 to 340 s each on 4 vCPUs (AMD EPYC).", "ωB97X-D3(BJ) relaxations and vibrations, and single points in four functionals, in PySCF (20 atoms): 1,195 s on 16 vCPUs (Intel Xeon).", "search for a reaction's path, with the learned potential OrbMol-v2, 2 runs (22 atoms): 796 to 1,229 s each on 16 vCPUs (AMD EPYC).", "ωB97X-D3(BJ) saddle search and vibrations, and single points in four functionals, in PySCF (22 atoms): 1,366 s on 16 vCPUs (AMD EPYC).", "ωB97X-D3(BJ) relaxation of a complex, its vibrations, and single points in four functionals, in PySCF (22 atoms): 2,288 s on 16 vCPUs (AMD EPYC)."]}